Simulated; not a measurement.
{"series": "Core-level shifts of Ge in hexagonal La₂O₃", "what_changes": "its site, its partner and the charge", "about": "These values are gathered from the members' own records, and the series may have further members that aren't given here. A pair of members is compared in the methods that have both. The methods disagree on it if two put it in opposite orders, each by more than any stated margin, and it's otherwise too close to tell if one is within that margin. Signs are counted likewise. A percentage is null where the mean size is within the margin. Agreement between methods doesn't show that they're right.", "quantities": [{"quantity": "its Ge 2p shift, against the line of Ge_La(+1) in the same crystal, in eV", "methods_and_checks": ["Each is a ΔSCF shift in VASP, with a whole core hole, on r²SCAN's structure in a cell of 120 sites, and is positive for a higher binding energy. A small v is a vacancy. This method missed its lab check: r²SCAN's shifts of hosts' atoms were a mean 56% off those measured for the same bonds at surfaces, at interfaces and in films, mostly too large at charged defects and too small at neutral ones, and its shifts of guests were 89% off. That of Si–H in silicon had the wrong sign, and no metal's line was checked."], "members": [{"member": "Al_La–Ge_La(-1)", "note": "The Ge has 3 O at 1.94 to 1.98 Å.", "r²SCAN": -1.47, "HSE06": -1.48, "PBEsol": -1.36}, {"member": "Al_La–Ge_La(-3)", "note": "The Ge has 2 O at 1.96 to 2.09 Å and 1 La at 3.24 Å.", "r²SCAN": -2.76, "HSE06": -2.83, "PBEsol": -2.46}, {"member": "F_O–Ge_La(+2)", "note": "The Ge has 4 O at 1.78 to 1.81 Å. The site of O that holds F is of kind 1 of 2, which has 6 La at 2.73 Å in the perfect crystal.", "r²SCAN": 0.07, "HSE06": 0.07, "PBEsol": 0.07}, {"member": "F_O–Ge_La(0)", "note": "The Ge has 3 O at 1.91 to 2.06 Å. The site of O that holds F is of kind 2 of 2, which has 4 La at 2.37 to 2.45 Å in the perfect crystal.", "r²SCAN": -1.24, "HSE06": -1.25, "PBEsol": -1.13}, {"member": "Ge_La(-1)", "note": "The Ge has 3 O at 1.91 to 2.08 Å.", "r²SCAN": -1.34, "HSE06": -1.34, "PBEsol": -1.23}, {"member": "Ge_La(-3)", "note": "The Ge has 2 O at 2.00 to 2.09 Å and 2 La at 3.15 to 3.24 Å.", "HSE06": -3.01}, {"member": "Ge_La–Ge_La(-2), its first Ge", "note": "The Ge has 3 O at 1.83 to 2.10 Å. The empty site of O is of kind 2 of 2, which has 4 La at 2.37 to 2.45 Å in the perfect crystal. The empty site of O is of kind 2 of 2, which has 4 La at 2.37 to 2.45 Å in the perfect crystal.", "r²SCAN": -1.53, "HSE06": -1.55, "PBEsol": -1.41}, {"member": "Ge_La–Ge_La(-2), its second Ge", "note": "The Ge has 3 O at 1.93 to 1.95 Å. The empty site of O is of kind 2 of 2, which has 4 La at 2.37 to 2.45 Å in the perfect crystal. The empty site of O is of kind 2 of 2, which has 4 La at 2.37 to 2.45 Å in the perfect crystal.", "r²SCAN": -1.35, "HSE06": -1.38, "PBEsol": -1.26}, {"member": "Ge_La–Ge_La(0), its first Ge", "note": "The Ge has 3 O at 1.91 to 2.07 Å.", "r²SCAN": -1.27, "HSE06": -1.27, "PBEsol": -1.17}, {"member": "Ge_La–Ge_La(0), its second Ge", "note": "The Ge has 4 O at 1.76 to 1.82 Å.", "r²SCAN": -0.2, "HSE06": -0.2, "PBEsol": -0.2}, {"member": "Ge_La–H_i(+2)", "note": "The Ge has 4 O at 1.77 to 1.80 Å.", "r²SCAN": 0.1, "HSE06": 0.1, "PBEsol": 0.1}, {"member": "Ge_La–Hf_La(+2)", "note": "The Ge has 4 O at 1.76 to 1.81 Å.", "r²SCAN": 0.02, "HSE06": 0.02, "PBEsol": 0.03}, {"member": "Ge_La–N_O(+2)", "note": "The Ge has 3 O at 1.79 to 1.81 Å and 1 N at 1.86 Å. The empty site of O is of kind 2 of 2, which has 4 La at 2.37 to 2.45 Å in the perfect crystal.", "r²SCAN": -0.22, "HSE06": -0.21, "PBEsol": -0.2}, {"member": "Ge_La–N_O(0)", "note": "The Ge has 1 N at 1.80 Å and 3 O at 1.81 to 1.87 Å. The site of O that holds N is of kind 2 of 2, which has 4 La at 2.37 to 2.45 Å in the perfect crystal.", "r²SCAN": -0.78, "HSE06": -0.79, "PBEsol": -0.7}, {"member": "Ge_La–O_i(-1)", "note": "The Ge has 4 O at 1.74 to 1.80 Å. The empty site of O is of kind 2 of 2, which has 4 La at 2.37 to 2.45 Å in the perfect crystal.", "r²SCAN": -0.69, "HSE06": -0.73, "PBEsol": -0.65}, {"member": "Ge_La–Si_La(0)", "note": "The Ge has 3 O at 1.90 to 2.11 Å.", "r²SCAN": -1.29, "HSE06": -1.3, "PBEsol": -1.18}, {"member": "Ge_La–Y_La(+1)", "note": "The Ge has 4 O at 1.76 to 1.81 Å.", "r²SCAN": -0.06, "HSE06": -0.07, "PBEsol": -0.06}, {"member": "Ge_La–Y_La(-3)", "note": "The Ge has 2 O at 1.99 to 2.09 Å and 1 La at 3.17 Å.", "r²SCAN": -2.89, "HSE06": -2.98, "PBEsol": -2.58}, {"member": "Ge_La–Zr_La(+2)", "note": "The Ge has 4 O at 1.76 to 1.81 Å.", "r²SCAN": 0.02, "HSE06": 0.02, "PBEsol": 0.02}, {"member": "Ge_La–Zr_La(-2)", "note": "The Ge has 3 O at 1.99 to 2.58 Å and 1 La at 3.19 Å.", "r²SCAN": -2.77, "HSE06": -2.86, "PBEsol": -2.46}, {"member": "Ge_La–v_La(-2)", "note": "The Ge has 4 O at 1.76 to 1.80 Å.", "r²SCAN": -0.5, "HSE06": -0.52, "PBEsol": -0.48}, {"member": "Ge_La–v_O(+1)", "note": "The Ge has 3 O at 1.90 to 1.92 Å. The empty site of O is of kind 2 of 2, which has 4 La at 2.37 to 2.45 Å in the perfect crystal.", "r²SCAN": -1.05, "HSE06": -1.08, "PBEsol": -0.97}, {"member": "Ge_La–v_O(+3)", "note": "The Ge has 4 O at 1.78 to 1.80 Å. The empty site of O is of kind 1 of 2, which has 6 La at 2.73 Å in the perfect crystal. The empty site of O is of kind 2 of 2, which has 4 La at 2.37 to 2.45 Å in the perfect crystal.", "r²SCAN": 0.11, "HSE06": 0.12, "PBEsol": 0.11}, {"member": "Ge_La–v_O(-1)", "note": "The Ge has 2 O at 1.98 to 2.08 Å. The empty site of O is of kind 2 of 2, which has 4 La at 2.37 to 2.45 Å in the perfect crystal.", "r²SCAN": -2.53, "HSE06": -2.58, "PBEsol": -2.24}]}]}